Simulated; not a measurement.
{"series": "Adsorption of the radicals CH3, NH2, OH and F on bare monoclinic HfO₂(001)", "what_changes": "the element", "about": "These values are gathered from the members' own records, and the series may have further members that aren't given here. A pair of members is compared in the methods that have both. The methods disagree on it if two put it in opposite orders, each by more than any stated margin, and it's otherwise too close to tell if one is within that margin. Signs are counted likewise. A percentage is null where the mean size is within the margin. Agreement between methods doesn't show that they're right.", "quantities": [{"quantity": "adsorption energy, in eV", "methods_and_checks": ["Plane-wave PAW DFT, with one adsorbate in a periodic slab's cell. A learned potential proposed the poses, r²SCAN+rVV10 relaxed the best, and the other functionals took its lowest structure, which they relaxed again on metals and left as it was elsewhere, so another form may be lower in them. Each value is for the lowest structure found in which the adsorbate stays whole, counted from the clean slab and the free adsorbate, and is negative for binding. A member that reacted in every start, or in effect in its lowest structure, is missing. Reactions weren't searched for and no barrier was calculated, so a member with no remark on a lower product may be only metastable too. Members can also differ in their cell, as each one's coverage shows, and unlike surfaces in their slab's thickness and in how fully they're ended."], "members": [{"member": "NH2", "note": "0.9 per nm²; N bonded to the surface's Hf at 2.31 Å; counted from a metastable form of the clean slab; its class is unchecked against measurements", "r²SCAN+rVV10": -1.8, "rev-vdW-DF2": -1.83, "RPBE-D3": -1.55, "HSE06-D3": -1.63, "ωB97M-V": -1.52}, {"member": "OH", "note": "0.9 per nm²; O bonded to the surface's Hf at 2.12 Å, with 1 Hf–O bond of the slab opened; counted from a metastable form of the clean slab; its class is unchecked against measurements", "r²SCAN+rVV10": -2.79, "rev-vdW-DF2": -2.67, "RPBE-D3": -2.28, "HSE06-D3": -2.58, "ωB97M-V": -2.56}, {"member": "F", "note": "0.9 per nm²; F bonded to the surface's Hf at 2.02 Å, with 1 Hf–O bond of the slab opened; counted from a metastable form of the clean slab; its class is unchecked against measurements", "r²SCAN+rVV10": -3.87, "rev-vdW-DF2": -3.7, "RPBE-D3": -3.27, "HSE06-D3": -3.63, "ωB97M-V": -3.61}], "agreement": {"margin": 0.05, "all methods": {"on_each_member's_sign": {"agree": 3, "disagree": 0}, "on_each_pair's_order": {"agree": 3, "disagree": 0}}, "rev-vdW-DF2 against r²SCAN+rVV10": {"on_each_member's_sign": {"agree": 3, "disagree": 0}, "on_each_pair's_order": {"agree": 3, "disagree": 0}, "mean_difference": 0.0867, "mean_absolute_difference_as_percent_of_the_mean_size": 3.8, "mean_absolute_difference_in_changes_between_members_as_percent_of_their_mean_size": 9.7}, "RPBE-D3 against r²SCAN+rVV10": {"on_each_member's_sign": {"agree": 3, "disagree": 0}, "on_each_pair's_order": {"agree": 3, "disagree": 0}, "mean_difference": 0.453, "mean_absolute_difference_as_percent_of_the_mean_size": 16.1, "mean_absolute_difference_in_changes_between_members_as_percent_of_their_mean_size": 16.9}, "HSE06-D3 against r²SCAN+rVV10": {"on_each_member's_sign": {"agree": 3, "disagree": 0}, "on_each_pair's_order": {"agree": 3, "disagree": 0}, "mean_difference": 0.207, "mean_absolute_difference_as_percent_of_the_mean_size": 7.3, "mean_absolute_difference_in_changes_between_members_as_percent_of_their_mean_size": 3.4}, "ωB97M-V against r²SCAN+rVV10": {"on_each_member's_sign": {"agree": 3, "disagree": 0}, "on_each_pair's_order": {"agree": 3, "disagree": 0}, "mean_difference": 0.257, "mean_absolute_difference_as_percent_of_the_mean_size": 9.1, "mean_absolute_difference_in_changes_between_members_as_percent_of_their_mean_size": 2.4}}}]}